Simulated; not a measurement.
{"formula": "Ge3O4", "space_group": "Pbam", "property": "orbital make-up of the electronic states", "method": {"name": "r²SCAN, with Löwdin's projections of the states", "program": "our DFT code", "known_error": "In our tests on 61 crystals, our DFT code and VASP agreed within 0.05 eV on a centre and 1 point on a share nine times in ten, but another choice of orbitals often changes a share by 10 to 60% of itself, and typically moves a centre by 0.1 eV, or by 0.3 for an early metal's d and 0.7 for a metal's p."}, "notes": ["Our DFT code projects the states on free atoms' orbitals, made orthogonal by Löwdin's method, and our own script averages over energy, so counts and shares are approximate.", "A shell's centre is the mean energy of the middle 80% of its filled states, over all its element's atoms, and its marks are the means around their 10% and 90% points. Its count includes its share of the bonds, so a formally empty shell has one too.", "What a shell has below the lowest energy that is counted, as in the 2s bands of N, O and F, is left out, so its count can be short.", "Energies are from the valence-band top, and states are counted down to −12 eV, or −17 for Ge 4s. A shell may have gaps between its marks, so its centre is a mean and needn't be a level. Weight in a distant band can pull a mark far out, and the centre too.", "The shares of the highest filled and the lowest empty state are means over any states that are degenerate with them. Those within 0.3 eV can differ, since a flatter band nearby can outweigh that state.", "The rest of the states lies in shells that aren't named, such as most elements' outer s, or in no orbital, as between the atoms.", "The remaining notes are on the crystal's structure and ground state.", "The gap in r²SCAN is typically 20 to 30% too narrow, by our tests."], "caution": "The crystal's structure or ground state is in some doubt; see the notes after the results.", "values": {"filled_shells": {"Ge 4s": {"electrons_per_atom": 1.2, "centre_eV": -6.28, "lower_mark_eV": -10.3, "upper_mark_eV": -0.6}, "Ge 4p": {"electrons_per_atom": 1.2, "centre_eV": -4.85, "lower_mark_eV": -8.1, "upper_mark_eV": -1.2}, "O 2p": {"electrons_per_atom": 4.9, "centre_eV": -4.97, "lower_mark_eV": -8.8, "upper_mark_eV": -2.4}}, "shares_within_0.3_eV_of_the_valence_band_top_percent": {"Ge 4s": 50, "O 2p": 30, "Ge 4p": 19, "the rest": 2}, "shares_within_0.3_eV_of_the_conduction_band_bottom_percent": {"Ge 4p": 64, "O 2p": 19, "Ge 4s": 3, "the rest": 14}, "shares_of_the_highest_filled_state_percent": {"Ge 4s": 57, "O 2p": 25, "Ge 4p": 17, "the rest": 2}, "shares_of_the_lowest_empty_state_percent": {"Ge 4p": 66, "O 2p": 18, "Ge 4s": 1, "the rest": 14}}, "structure": {"cell": {"a": 8.448, "b": 7.383, "c": 2.903}, "sites": [["Ge", "2a", 0, 0, 0], ["Ge", "4h", 0.1616, 0.3553, 0.5], ["O", "4g", 0.1638, 0.1777, 0], ["O", "4h", 0.1014, 0.8758, 0.5]], "relaxed_in": "r²SCAN", "starting_structure": "a guess, made by putting other elements into another crystal's structure, and relaxing or resizing it with learned potentials"}, "ground_state": {"method": "r²SCAN", "program": "our DFT code", "energy_above_hull_meV_per_atom": 173, "magnetic_order": "none"}, "notes_on_the_results": {"notes": ["The remaining notes are on the crystal's structure and ground state.", "The crystal's relaxation moved far from the starting structure.", "Another structure of this formula, one built by analogy with a form of Pb₃O₄, in space group P4_2/mbc, lies 73 meV per atom below the crystal."]}, "run_times": {"this_property": ["Our DFT code, r²SCAN single point with density of states (14 atoms, 108 k-points, 1,064-point k-mesh for the density of states): 18 s on 16 vCPUs (AMD EPYC)."]}}